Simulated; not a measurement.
{"series": "Thermal ALD from Mo(N(CH3)2)4 and SiH4", "what_changes": "the film or its face", "about": "These values are gathered from the members' own records, and the series may have further members that aren't given here. A pair of members is compared in the methods that have both. The methods disagree on it if two put it in opposite orders, each by more than any stated margin, and it's otherwise too close to tell if one is within that margin. Signs are counted likewise. A percentage is null where the mean size is within the margin. Agreement between methods doesn't show that they're right.", "quantities": [{"quantity": "the lowest temperature at which the precursor by itself goes on depositing its metal, or a carbide, nitride, oxide or phosphide of it, in K", "methods_and_checks": ["Our own mean-field simulations of thermal ALD on one face of the film, every 25 °C from 50 to 650 °C, with rate constants from plane-wave DFT: rev-vdW-DF2's structures and vibrations, and each functional's single points. Doses are 10 Pa of the precursor for 2 s and 100 Pa of each co-reactant for 10 s. optB88-vdW is close kin to rev-vdW-DF2, and RPBE has no dispersion, which can give a molecule a false barrier to landing. The model has only the film's own surface and buries free carbon only where a quantity says so, so it can miss the decomposition that ends a real window. It assumes that by-products never return, so that an uphill cycle can run, that a dose of Si or B limits itself, and that just one layer of a compound film can react in a cycle, and mixes freely. It also assumes that H and a co-reactant's own species don't crowd the precursor's, though in DFT's layers they do. Many windows rest on that, so a note gives rev-vdW-DF2's value with shared crowding where it differs. Each cycle has its own list of steps, whose choice can change a carbon-bearing precursor's growth hundreds of times, and decide whether there is any. A full layer can jam, since a step's products need their whole size in it, which can give a false lack of growth. Growth can be very sensitive to those sizes: making one residue 7% smaller cut one cycle's a hundredfold, and giving fragments that differ only in H their own sizes, in place of one, moved some onsets by over 200 K, in several functionals alike. Growth counts as the film's where it's near its composition, the precursor doesn't go on depositing with its residues, and no one foreign solid stays favoured, with over one atom a nm² of its foreign elements on the face, through all the doses (in unlimited growth, the precursor's) of the last cycle, or of most of the last ones where they swing. One usually is after some dose, so a real film may be impure. Growth doesn't count as self-limited where a longer dose of the precursor, or of a co-reactant with Al or Zn, was found to raise the deposit steeply, to several layers. All four functionals put every checked deposition from a halide, a carbonyl or RuO4 too far uphill, by about half of its enthalpy's mean size, so a lack of growth, or etching, may be false even where they agree. This model missed our pass mark against published processes (70% of each outcome right, and temperatures within 50 K, better than guessing their median and 75% in order). So did an earlier version, whose cases guided its changes. It ran at its own doses, on flat faces, and is fitted to no case, but wasn't built blind to any. Growth counted, self-limited or not, at any temperature that the paper tried, unless one foreign solid stayed favoured. The figures are rev-vdW-DF2's. Its new cases are too few for a pass. Of 6 processes that grew the metal, it grew it in 3, but all of those are just old cases with one more dose. In 6 that grew an oxide or a nitride, it grew no metal, but nothing else either. For 7 precursors, its temperatures of decomposition were a mean 219 K from the published ones (42% of the absolute temperature; +162 K with its sign), or 120 K (23%; +40 K) if their carbon can become graphite, against 85 K for guessing their median. Many of the published ones are only upper bounds, and one is disputed. On the old cases, which are no test of the changes, it grew the metal in 19 of the 24 that did (RPBE in 4, and rev-vdW-DF2 in 2 if every adsorbate crowds every other), and wrongly in 3 of the 11 that didn't. It was off by 78 K (16%; +58 K) in 18 lowest reported temperatures of growth, against 47 K for guessing, and by 267 K (50%; +255 K) in 8 of decomposition, or 126 K (24%; +37 K) with graphite, against 86 K. Temperatures outside 50 to 650 °C count as those ends, and without graphite 9 of the 15 precursors didn't decompose below 650 °C. Most of the processes that grew the metal burn the ligands of Ru, Rh or Ir, and none confirms the model's growth from a chloride, or of a silicide or an aluminide. The model also missed our pass mark on published processes for Co, Cu, Ni, Pt, W and four nitrides, with no silicide or aluminide among them. They were listed beforehand, but the model was then changed after runs on closely related cycles, and a few weren't calculated. In rev-vdW-DF2 it grew the metal in 13 of 15 that did (7 if every adsorbate crowds every other, and 4 in RPBE), though two of those were only a Cu precursor's own decomposition. The count stayed at 13 until more of nitrogen's steps were added, which made it 14, but that came after these results had been seen, so the gain is no test. It grew the metal in just 2 of 12 more that had been set aside as poorer tests. It grew a conducting nitride in 2 of 10 that did, and only from 450 °C. Of 28 that gave an oxide, another nitride or nothing, it wrongly grew the conductor in 11 (4 with that crowding), and nothing in 14. With O₂ or O₃ as the only co-reactant, all 12 processes of Co, Cu, Ni and W really gave oxides, but it gave the metal in 7. It was off by a mean 122 K (23% of the absolute temperature; +89 K with its sign) in 11 lowest reported temperatures of growth, most of all on the nitrides, against 79 K for guessing their median. In 11 temperatures of decomposition, many only bounds and none on Cu or Ni, it was off by 264 K (51%; +264 K), or 135 K (26%; +84 K) with graphite, against 66 K. Those figures count as 650 °C the 2 that didn't grow below that, and the 7 that didn't decompose (1 with graphite)."], "members": [{"member": "Mo(110)", "note": "No temperature can be given in rev-vdW-DF2, r²SCAN+rVV10, optB88-vdW and RPBE. The precursor's carbon has no sink in the model's main runs, so any that stays shuts the face, and limits the growth by assumption. A lack of deposition by the precursor alone, or a window's upper end, is therefore no sign that it's stable. In the other limit, if its carbon can also become graphite with no barrier, which may be too easy, the precursor alone first goes on depositing at 525 °C in rev-vdW-DF2. Only bare C atoms and chains become graphite, so any other fragments can jam the face, and delay that by over 100 K."}, {"member": "Mo(111)", "note": "No temperature can be given in rev-vdW-DF2, r²SCAN+rVV10, optB88-vdW and RPBE. With shared crowding, 448 K. The precursor's carbon has no sink in the model's main runs, so any that stays shuts the face, and limits the growth by assumption. A lack of deposition by the precursor alone, or a window's upper end, is therefore no sign that it's stable. In the other limit, if its carbon can also become graphite with no barrier, which may be too easy, the precursor alone first goes on depositing at 225 °C in rev-vdW-DF2. Only bare C atoms and chains become graphite, so any other fragments can jam the face, and delay that by over 100 K."}, {"member": "Mo(321)", "note": "No temperature can be given in rev-vdW-DF2, r²SCAN+rVV10, optB88-vdW and RPBE. In the model all sites are alike, and each fragment and top has the best place that was found, so on this face every site can act as the step's edge, and the terraces have no paths of their own. The precursor's carbon has no sink in the model's main runs, so any that stays shuts the face, and limits the growth by assumption. A lack of deposition by the precursor alone, or a window's upper end, is therefore no sign that it's stable. In the other limit, if its carbon can also become graphite with no barrier, which may be too easy, the precursor alone first goes on depositing at 300 °C in rev-vdW-DF2. Only bare C atoms and chains become graphite, so any other fragments can jam the face, and delay that by over 100 K. Near or below the simulated amounts of C*, DFT's layers rebuild the face or react, so their saturation is unsure, and a real face may go on reacting."}, {"member": "Mo₃Si(110)", "note": "No temperature can be given in RPBE. Any metal from the precursor by itself grows at this compound face's rates, though it would soon cover the face, so such growth may be false. The precursor's carbon has no sink in the model's main runs, so any that stays shuts the face, and limits the growth by assumption. A lack of deposition by the precursor alone, or a window's upper end, is therefore no sign that it's stable. In the other limit, if its carbon can also become graphite with no barrier, which may be too easy, the precursor alone first goes on depositing at 100 °C in rev-vdW-DF2. Only bare C atoms and chains become graphite, so any other fragments can jam the face, and delay that by over 100 K.", "rev-vdW-DF2": 398.0, "r²SCAN+rVV10": 473.0, "optB88-vdW": 448.0}, {"member": "Mo₅Si₃(110)", "note": "No temperature can be given in RPBE. Any metal from the precursor by itself grows at this compound face's rates, though it would soon cover the face, so such growth may be false. The precursor's carbon has no sink in the model's main runs, so any that stays shuts the face, and limits the growth by assumption. A lack of deposition by the precursor alone, or a window's upper end, is therefore no sign that it's stable. In the other limit, if its carbon can also become graphite with no barrier, which may be too easy, the precursor alone first goes on depositing at 200 °C in rev-vdW-DF2. Only bare C atoms and chains become graphite, so any other fragments can jam the face, and delay that by over 100 K.", "rev-vdW-DF2": 473.0, "r²SCAN+rVV10": 498.0, "optB88-vdW": 473.0}, {"member": "hexagonal MoSi₂(10-11)", "note": "No temperature can be given in RPBE. Perhaps lower in rev-vdW-DF2 and optB88-vdW. Any metal from the precursor by itself grows at this compound face's rates, though it would soon cover the face, so such growth may be false. The precursor's carbon has no sink in the model's main runs, so any that stays shuts the face, and limits the growth by assumption. A lack of deposition by the precursor alone, or a window's upper end, is therefore no sign that it's stable. In the other limit, if its carbon can also become graphite with no barrier, which may be too easy, the precursor alone first goes on depositing at 50 °C in rev-vdW-DF2. Only bare C atoms and chains become graphite, so any other fragments can jam the face, and delay that by over 100 K. Near or below the simulated amounts of N*, DFT's layers rebuild the face or react, so their saturation is unsure, and a real face may go on reacting.", "rev-vdW-DF2": 323.0, "r²SCAN+rVV10": 348.0, "optB88-vdW": 323.0}, {"member": "tetragonal MoSi₂(110)", "note": "No temperature can be given in RPBE. Any metal from the precursor by itself grows at this compound face's rates, though it would soon cover the face, so such growth may be false. The precursor's carbon has no sink in the model's main runs, so any that stays shuts the face, and limits the growth by assumption. A lack of deposition by the precursor alone, or a window's upper end, is therefore no sign that it's stable. In the other limit, if its carbon can also become graphite with no barrier, which may be too easy, the precursor alone first goes on depositing at 225 °C in rev-vdW-DF2. Only bare C atoms and chains become graphite, so any other fragments can jam the face, and delay that by over 100 K.", "rev-vdW-DF2": 498.0, "r²SCAN+rVV10": 523.0, "optB88-vdW": 473.0}, {"member": "tetragonal MoSi₂(112)", "note": "No temperature can be given in RPBE. Any metal from the precursor by itself grows at this compound face's rates, though it would soon cover the face, so such growth may be false. The precursor's carbon has no sink in the model's main runs, so any that stays shuts the face, and limits the growth by assumption. A lack of deposition by the precursor alone, or a window's upper end, is therefore no sign that it's stable. In the other limit, if its carbon can also become graphite with no barrier, which may be too easy, the precursor alone first goes on depositing at 175 °C in rev-vdW-DF2. Only bare C atoms and chains become graphite, so any other fragments can jam the face, and delay that by over 100 K.", "rev-vdW-DF2": 448.0, "r²SCAN+rVV10": 498.0, "optB88-vdW": 448.0}], "agreement": {"margin": 25.0, "all methods": {"on_each_member's_sign": {"agree": 5, "disagree": 0}, "on_each_pair's_order": {"agree": 4, "disagree": 0, "too_close_to_tell": 6}}, "r²SCAN+rVV10 against rev-vdW-DF2": {"on_each_member's_sign": {"agree": 5, "disagree": 0}, "on_each_pair's_order": {"agree": 5, "disagree": 0, "too_close_to_tell": 5}, "mean_difference": 40.0, "mean_absolute_difference_as_percent_of_the_mean_size": 9.3, "mean_absolute_difference_in_changes_between_members_as_percent_of_their_mean_size": 29.4}, "optB88-vdW against rev-vdW-DF2": {"on_each_member's_sign": {"agree": 5, "disagree": 0}, "on_each_pair's_order": {"agree": 4, "disagree": 0, "too_close_to_tell": 6}, "mean_difference": 5.0, "mean_absolute_difference_as_percent_of_the_mean_size": 3.5, "mean_absolute_difference_in_changes_between_members_as_percent_of_their_mean_size": 35.3}}}, {"quantity": "the lowest temperature at which one dose of the precursor by itself leaves a C atom a nm² in broken ligands, in K", "methods_and_checks": ["Our own mean-field simulations of thermal ALD on one face of the film, every 25 °C from 50 to 650 °C, with rate constants from plane-wave DFT: rev-vdW-DF2's structures and vibrations, and each functional's single points. Doses are 10 Pa of the precursor for 2 s and 100 Pa of each co-reactant for 10 s. optB88-vdW is close kin to rev-vdW-DF2, and RPBE has no dispersion, which can give a molecule a false barrier to landing. The model has only the film's own surface and buries free carbon only where a quantity says so, so it can miss the decomposition that ends a real window. It assumes that by-products never return, so that an uphill cycle can run, that a dose of Si or B limits itself, and that just one layer of a compound film can react in a cycle, and mixes freely. It also assumes that H and a co-reactant's own species don't crowd the precursor's, though in DFT's layers they do. Many windows rest on that, so a note gives rev-vdW-DF2's value with shared crowding where it differs. Each cycle has its own list of steps, whose choice can change a carbon-bearing precursor's growth hundreds of times, and decide whether there is any. A full layer can jam, since a step's products need their whole size in it, which can give a false lack of growth. Growth can be very sensitive to those sizes: making one residue 7% smaller cut one cycle's a hundredfold, and giving fragments that differ only in H their own sizes, in place of one, moved some onsets by over 200 K, in several functionals alike. Growth counts as the film's where it's near its composition, the precursor doesn't go on depositing with its residues, and no one foreign solid stays favoured, with over one atom a nm² of its foreign elements on the face, through all the doses (in unlimited growth, the precursor's) of the last cycle, or of most of the last ones where they swing. One usually is after some dose, so a real film may be impure. Growth doesn't count as self-limited where a longer dose of the precursor, or of a co-reactant with Al or Zn, was found to raise the deposit steeply, to several layers. All four functionals put every checked deposition from a halide, a carbonyl or RuO4 too far uphill, by about half of its enthalpy's mean size, so a lack of growth, or etching, may be false even where they agree. This model missed our pass mark against published processes (70% of each outcome right, and temperatures within 50 K, better than guessing their median and 75% in order). So did an earlier version, whose cases guided its changes. It ran at its own doses, on flat faces, and is fitted to no case, but wasn't built blind to any. Growth counted, self-limited or not, at any temperature that the paper tried, unless one foreign solid stayed favoured. The figures are rev-vdW-DF2's. Its new cases are too few for a pass. Of 6 processes that grew the metal, it grew it in 3, but all of those are just old cases with one more dose. In 6 that grew an oxide or a nitride, it grew no metal, but nothing else either. For 7 precursors, its temperatures of decomposition were a mean 219 K from the published ones (42% of the absolute temperature; +162 K with its sign), or 120 K (23%; +40 K) if their carbon can become graphite, against 85 K for guessing their median. Many of the published ones are only upper bounds, and one is disputed. On the old cases, which are no test of the changes, it grew the metal in 19 of the 24 that did (RPBE in 4, and rev-vdW-DF2 in 2 if every adsorbate crowds every other), and wrongly in 3 of the 11 that didn't. It was off by 78 K (16%; +58 K) in 18 lowest reported temperatures of growth, against 47 K for guessing, and by 267 K (50%; +255 K) in 8 of decomposition, or 126 K (24%; +37 K) with graphite, against 86 K. Temperatures outside 50 to 650 °C count as those ends, and without graphite 9 of the 15 precursors didn't decompose below 650 °C. Most of the processes that grew the metal burn the ligands of Ru, Rh or Ir, and none confirms the model's growth from a chloride, or of a silicide or an aluminide. The model also missed our pass mark on published processes for Co, Cu, Ni, Pt, W and four nitrides, with no silicide or aluminide among them. They were listed beforehand, but the model was then changed after runs on closely related cycles, and a few weren't calculated. In rev-vdW-DF2 it grew the metal in 13 of 15 that did (7 if every adsorbate crowds every other, and 4 in RPBE), though two of those were only a Cu precursor's own decomposition. The count stayed at 13 until more of nitrogen's steps were added, which made it 14, but that came after these results had been seen, so the gain is no test. It grew the metal in just 2 of 12 more that had been set aside as poorer tests. It grew a conducting nitride in 2 of 10 that did, and only from 450 °C. Of 28 that gave an oxide, another nitride or nothing, it wrongly grew the conductor in 11 (4 with that crowding), and nothing in 14. With O₂ or O₃ as the only co-reactant, all 12 processes of Co, Cu, Ni and W really gave oxides, but it gave the metal in 7. It was off by a mean 122 K (23% of the absolute temperature; +89 K with its sign) in 11 lowest reported temperatures of growth, most of all on the nitrides, against 79 K for guessing their median. In 11 temperatures of decomposition, many only bounds and none on Cu or Ni, it was off by 264 K (51%; +264 K), or 135 K (26%; +84 K) with graphite, against 66 K. Those figures count as 650 °C the 2 that didn't grow below that, and the 7 that didn't decompose (1 with graphite)."], "members": [{"member": "Mo(110)", "note": "Perhaps lower in rev-vdW-DF2, r²SCAN+rVV10, optB88-vdW and RPBE. The precursor's carbon has no sink in the model's main runs, so any that stays shuts the face, and limits the growth by assumption. A lack of deposition by the precursor alone, or a window's upper end, is therefore no sign that it's stable. In the other limit, if its carbon can also become graphite with no barrier, which may be too easy, the precursor alone first goes on depositing at 525 °C in rev-vdW-DF2. Only bare C atoms and chains become graphite, so any other fragments can jam the face, and delay that by over 100 K.", "r²SCAN+rVV10": 323.0, "optB88-vdW": 323.0, "RPBE": 323.0}, {"member": "Mo(111)", "note": "Perhaps lower in rev-vdW-DF2, r²SCAN+rVV10, optB88-vdW and RPBE. The precursor's carbon has no sink in the model's main runs, so any that stays shuts the face, and limits the growth by assumption. A lack of deposition by the precursor alone, or a window's upper end, is therefore no sign that it's stable. In the other limit, if its carbon can also become graphite with no barrier, which may be too easy, the precursor alone first goes on depositing at 225 °C in rev-vdW-DF2. Only bare C atoms and chains become graphite, so any other fragments can jam the face, and delay that by over 100 K.", "r²SCAN+rVV10": 323.0, "optB88-vdW": 323.0, "RPBE": 323.0}, {"member": "Mo(321)", "note": "Perhaps lower in rev-vdW-DF2, r²SCAN+rVV10, optB88-vdW and RPBE. In the model all sites are alike, and each fragment and top has the best place that was found, so on this face every site can act as the step's edge, and the terraces have no paths of their own. The precursor's carbon has no sink in the model's main runs, so any that stays shuts the face, and limits the growth by assumption. A lack of deposition by the precursor alone, or a window's upper end, is therefore no sign that it's stable. In the other limit, if its carbon can also become graphite with no barrier, which may be too easy, the precursor alone first goes on depositing at 300 °C in rev-vdW-DF2. Only bare C atoms and chains become graphite, so any other fragments can jam the face, and delay that by over 100 K. Near or below the simulated amounts of C*, DFT's layers rebuild the face or react, so their saturation is unsure, and a real face may go on reacting.", "r²SCAN+rVV10": 323.0, "optB88-vdW": 323.0, "RPBE": 323.0}, {"member": "Mo₃Si(110)", "note": "None up to 923 K in RPBE. Perhaps lower in rev-vdW-DF2, r²SCAN+rVV10 and optB88-vdW. Any metal from the precursor by itself grows at this compound face's rates, though it would soon cover the face, so such growth may be false. The precursor's carbon has no sink in the model's main runs, so any that stays shuts the face, and limits the growth by assumption. A lack of deposition by the precursor alone, or a window's upper end, is therefore no sign that it's stable. In the other limit, if its carbon can also become graphite with no barrier, which may be too easy, the precursor alone first goes on depositing at 100 °C in rev-vdW-DF2. Only bare C atoms and chains become graphite, so any other fragments can jam the face, and delay that by over 100 K.", "r²SCAN+rVV10": 323.0, "optB88-vdW": 323.0}, {"member": "Mo₅Si₃(110)", "note": "None up to 923 K in RPBE. Perhaps lower in rev-vdW-DF2, r²SCAN+rVV10 and optB88-vdW. Any metal from the precursor by itself grows at this compound face's rates, though it would soon cover the face, so such growth may be false. The precursor's carbon has no sink in the model's main runs, so any that stays shuts the face, and limits the growth by assumption. A lack of deposition by the precursor alone, or a window's upper end, is therefore no sign that it's stable. In the other limit, if its carbon can also become graphite with no barrier, which may be too easy, the precursor alone first goes on depositing at 200 °C in rev-vdW-DF2. Only bare C atoms and chains become graphite, so any other fragments can jam the face, and delay that by over 100 K.", "r²SCAN+rVV10": 323.0, "optB88-vdW": 323.0}, {"member": "hexagonal MoSi₂(10-11)", "note": "None up to 923 K in RPBE. Perhaps lower in rev-vdW-DF2, r²SCAN+rVV10 and optB88-vdW. With shared crowding, none. Any metal from the precursor by itself grows at this compound face's rates, though it would soon cover the face, so such growth may be false. The precursor's carbon has no sink in the model's main runs, so any that stays shuts the face, and limits the growth by assumption. A lack of deposition by the precursor alone, or a window's upper end, is therefore no sign that it's stable. In the other limit, if its carbon can also become graphite with no barrier, which may be too easy, the precursor alone first goes on depositing at 50 °C in rev-vdW-DF2. Only bare C atoms and chains become graphite, so any other fragments can jam the face, and delay that by over 100 K. Near or below the simulated amounts of N*, DFT's layers rebuild the face or react, so their saturation is unsure, and a real face may go on reacting.", "r²SCAN+rVV10": 323.0, "optB88-vdW": 323.0}, {"member": "tetragonal MoSi₂(110)", "note": "None up to 923 K in RPBE. Perhaps lower in rev-vdW-DF2, r²SCAN+rVV10 and optB88-vdW. Any metal from the precursor by itself grows at this compound face's rates, though it would soon cover the face, so such growth may be false. The precursor's carbon has no sink in the model's main runs, so any that stays shuts the face, and limits the growth by assumption. A lack of deposition by the precursor alone, or a window's upper end, is therefore no sign that it's stable. In the other limit, if its carbon can also become graphite with no barrier, which may be too easy, the precursor alone first goes on depositing at 225 °C in rev-vdW-DF2. Only bare C atoms and chains become graphite, so any other fragments can jam the face, and delay that by over 100 K.", "r²SCAN+rVV10": 323.0, "optB88-vdW": 323.0}, {"member": "tetragonal MoSi₂(112)", "note": "None up to 923 K in RPBE. Perhaps lower in rev-vdW-DF2, r²SCAN+rVV10 and optB88-vdW. With shared crowding, none. Any metal from the precursor by itself grows at this compound face's rates, though it would soon cover the face, so such growth may be false. The precursor's carbon has no sink in the model's main runs, so any that stays shuts the face, and limits the growth by assumption. A lack of deposition by the precursor alone, or a window's upper end, is therefore no sign that it's stable. In the other limit, if its carbon can also become graphite with no barrier, which may be too easy, the precursor alone first goes on depositing at 175 °C in rev-vdW-DF2. Only bare C atoms and chains become graphite, so any other fragments can jam the face, and delay that by over 100 K.", "r²SCAN+rVV10": 323.0, "optB88-vdW": 323.0}]}, {"quantity": "the lowest temperature at which the precursor by itself goes on depositing if its carbon can also become graphite with no barrier, in K", "methods_and_checks": ["Our own mean-field simulations of thermal ALD on one face of the film, every 25 °C from 50 to 650 °C, with rate constants from plane-wave DFT: rev-vdW-DF2's structures and vibrations, and each functional's single points. Doses are 10 Pa of the precursor for 2 s and 100 Pa of each co-reactant for 10 s. optB88-vdW is close kin to rev-vdW-DF2, and RPBE has no dispersion, which can give a molecule a false barrier to landing. The model has only the film's own surface and buries free carbon only where a quantity says so, so it can miss the decomposition that ends a real window. It assumes that by-products never return, so that an uphill cycle can run, that a dose of Si or B limits itself, and that just one layer of a compound film can react in a cycle, and mixes freely. It also assumes that H and a co-reactant's own species don't crowd the precursor's, though in DFT's layers they do. Many windows rest on that, so a note gives rev-vdW-DF2's value with shared crowding where it differs. Each cycle has its own list of steps, whose choice can change a carbon-bearing precursor's growth hundreds of times, and decide whether there is any. A full layer can jam, since a step's products need their whole size in it, which can give a false lack of growth. Growth can be very sensitive to those sizes: making one residue 7% smaller cut one cycle's a hundredfold, and giving fragments that differ only in H their own sizes, in place of one, moved some onsets by over 200 K, in several functionals alike. Growth counts as the film's where it's near its composition, the precursor doesn't go on depositing with its residues, and no one foreign solid stays favoured, with over one atom a nm² of its foreign elements on the face, through all the doses (in unlimited growth, the precursor's) of the last cycle, or of most of the last ones where they swing. One usually is after some dose, so a real film may be impure. Growth doesn't count as self-limited where a longer dose of the precursor, or of a co-reactant with Al or Zn, was found to raise the deposit steeply, to several layers. All four functionals put every checked deposition from a halide, a carbonyl or RuO4 too far uphill, by about half of its enthalpy's mean size, so a lack of growth, or etching, may be false even where they agree. This model missed our pass mark against published processes (70% of each outcome right, and temperatures within 50 K, better than guessing their median and 75% in order). So did an earlier version, whose cases guided its changes. It ran at its own doses, on flat faces, and is fitted to no case, but wasn't built blind to any. Growth counted, self-limited or not, at any temperature that the paper tried, unless one foreign solid stayed favoured. The figures are rev-vdW-DF2's. Its new cases are too few for a pass. Of 6 processes that grew the metal, it grew it in 3, but all of those are just old cases with one more dose. In 6 that grew an oxide or a nitride, it grew no metal, but nothing else either. For 7 precursors, its temperatures of decomposition were a mean 219 K from the published ones (42% of the absolute temperature; +162 K with its sign), or 120 K (23%; +40 K) if their carbon can become graphite, against 85 K for guessing their median. Many of the published ones are only upper bounds, and one is disputed. On the old cases, which are no test of the changes, it grew the metal in 19 of the 24 that did (RPBE in 4, and rev-vdW-DF2 in 2 if every adsorbate crowds every other), and wrongly in 3 of the 11 that didn't. It was off by 78 K (16%; +58 K) in 18 lowest reported temperatures of growth, against 47 K for guessing, and by 267 K (50%; +255 K) in 8 of decomposition, or 126 K (24%; +37 K) with graphite, against 86 K. Temperatures outside 50 to 650 °C count as those ends, and without graphite 9 of the 15 precursors didn't decompose below 650 °C. Most of the processes that grew the metal burn the ligands of Ru, Rh or Ir, and none confirms the model's growth from a chloride, or of a silicide or an aluminide. The model also missed our pass mark on published processes for Co, Cu, Ni, Pt, W and four nitrides, with no silicide or aluminide among them. They were listed beforehand, but the model was then changed after runs on closely related cycles, and a few weren't calculated. In rev-vdW-DF2 it grew the metal in 13 of 15 that did (7 if every adsorbate crowds every other, and 4 in RPBE), though two of those were only a Cu precursor's own decomposition. The count stayed at 13 until more of nitrogen's steps were added, which made it 14, but that came after these results had been seen, so the gain is no test. It grew the metal in just 2 of 12 more that had been set aside as poorer tests. It grew a conducting nitride in 2 of 10 that did, and only from 450 °C. Of 28 that gave an oxide, another nitride or nothing, it wrongly grew the conductor in 11 (4 with that crowding), and nothing in 14. With O₂ or O₃ as the only co-reactant, all 12 processes of Co, Cu, Ni and W really gave oxides, but it gave the metal in 7. It was off by a mean 122 K (23% of the absolute temperature; +89 K with its sign) in 11 lowest reported temperatures of growth, most of all on the nitrides, against 79 K for guessing their median. In 11 temperatures of decomposition, many only bounds and none on Cu or Ni, it was off by 264 K (51%; +264 K), or 135 K (26%; +84 K) with graphite, against 66 K. Those figures count as 650 °C the 2 that didn't grow below that, and the 7 that didn't decompose (1 with graphite)."], "members": [{"member": "Mo(110)", "note": "No temperature can be given in RPBE. The precursor's carbon has no sink in the model's main runs, so any that stays shuts the face, and limits the growth by assumption. A lack of deposition by the precursor alone, or a window's upper end, is therefore no sign that it's stable. In the other limit, if its carbon can also become graphite with no barrier, which may be too easy, the precursor alone first goes on depositing at 525 °C in rev-vdW-DF2. Only bare C atoms and chains become graphite, so any other fragments can jam the face, and delay that by over 100 K.", "rev-vdW-DF2": 798.0, "r²SCAN+rVV10": 848.0, "optB88-vdW": 798.0}, {"member": "Mo(111)", "note": "No temperature can be given in RPBE. Perhaps lower in optB88-vdW. The precursor's carbon has no sink in the model's main runs, so any that stays shuts the face, and limits the growth by assumption. A lack of deposition by the precursor alone, or a window's upper end, is therefore no sign that it's stable. In the other limit, if its carbon can also become graphite with no barrier, which may be too easy, the precursor alone first goes on depositing at 225 °C in rev-vdW-DF2. Only bare C atoms and chains become graphite, so any other fragments can jam the face, and delay that by over 100 K.", "rev-vdW-DF2": 498.0, "r²SCAN+rVV10": 523.0, "optB88-vdW": 323.0}, {"member": "Mo(321)", "note": "No temperature can be given in RPBE. In the model all sites are alike, and each fragment and top has the best place that was found, so on this face every site can act as the step's edge, and the terraces have no paths of their own. The precursor's carbon has no sink in the model's main runs, so any that stays shuts the face, and limits the growth by assumption. A lack of deposition by the precursor alone, or a window's upper end, is therefore no sign that it's stable. In the other limit, if its carbon can also become graphite with no barrier, which may be too easy, the precursor alone first goes on depositing at 300 °C in rev-vdW-DF2. Only bare C atoms and chains become graphite, so any other fragments can jam the face, and delay that by over 100 K. Near or below the simulated amounts of C*, DFT's layers rebuild the face or react, so their saturation is unsure, and a real face may go on reacting.", "rev-vdW-DF2": 573.0, "r²SCAN+rVV10": 573.0, "optB88-vdW": 573.0}, {"member": "Mo₃Si(110)", "note": "No temperature can be given in RPBE. With shared crowding, 423 K. Any metal from the precursor by itself grows at this compound face's rates, though it would soon cover the face, so such growth may be false. The precursor's carbon has no sink in the model's main runs, so any that stays shuts the face, and limits the growth by assumption. A lack of deposition by the precursor alone, or a window's upper end, is therefore no sign that it's stable. In the other limit, if its carbon can also become graphite with no barrier, which may be too easy, the precursor alone first goes on depositing at 100 °C in rev-vdW-DF2. Only bare C atoms and chains become graphite, so any other fragments can jam the face, and delay that by over 100 K.", "r²SCAN+rVV10": 448.0}, {"member": "Mo₅Si₃(110)", "note": "No temperature can be given in RPBE. Any metal from the precursor by itself grows at this compound face's rates, though it would soon cover the face, so such growth may be false. The precursor's carbon has no sink in the model's main runs, so any that stays shuts the face, and limits the growth by assumption. A lack of deposition by the precursor alone, or a window's upper end, is therefore no sign that it's stable. In the other limit, if its carbon can also become graphite with no barrier, which may be too easy, the precursor alone first goes on depositing at 200 °C in rev-vdW-DF2. Only bare C atoms and chains become graphite, so any other fragments can jam the face, and delay that by over 100 K.", "rev-vdW-DF2": 473.0, "r²SCAN+rVV10": 498.0, "optB88-vdW": 473.0}, {"member": "hexagonal MoSi₂(10-11)", "note": "No temperature can be given in RPBE. Perhaps lower in rev-vdW-DF2 and optB88-vdW. Any metal from the precursor by itself grows at this compound face's rates, though it would soon cover the face, so such growth may be false. The precursor's carbon has no sink in the model's main runs, so any that stays shuts the face, and limits the growth by assumption. A lack of deposition by the precursor alone, or a window's upper end, is therefore no sign that it's stable. In the other limit, if its carbon can also become graphite with no barrier, which may be too easy, the precursor alone first goes on depositing at 50 °C in rev-vdW-DF2. Only bare C atoms and chains become graphite, so any other fragments can jam the face, and delay that by over 100 K. Near or below the simulated amounts of N*, DFT's layers rebuild the face or react, so their saturation is unsure, and a real face may go on reacting.", "rev-vdW-DF2": 323.0, "r²SCAN+rVV10": 348.0, "optB88-vdW": 323.0}, {"member": "tetragonal MoSi₂(110)", "note": "No temperature can be given in RPBE. Any metal from the precursor by itself grows at this compound face's rates, though it would soon cover the face, so such growth may be false. The precursor's carbon has no sink in the model's main runs, so any that stays shuts the face, and limits the growth by assumption. A lack of deposition by the precursor alone, or a window's upper end, is therefore no sign that it's stable. In the other limit, if its carbon can also become graphite with no barrier, which may be too easy, the precursor alone first goes on depositing at 225 °C in rev-vdW-DF2. Only bare C atoms and chains become graphite, so any other fragments can jam the face, and delay that by over 100 K.", "rev-vdW-DF2": 498.0, "r²SCAN+rVV10": 523.0, "optB88-vdW": 473.0}, {"member": "tetragonal MoSi₂(112)", "note": "No temperature can be given in RPBE. Any metal from the precursor by itself grows at this compound face's rates, though it would soon cover the face, so such growth may be false. The precursor's carbon has no sink in the model's main runs, so any that stays shuts the face, and limits the growth by assumption. A lack of deposition by the precursor alone, or a window's upper end, is therefore no sign that it's stable. In the other limit, if its carbon can also become graphite with no barrier, which may be too easy, the precursor alone first goes on depositing at 175 °C in rev-vdW-DF2. Only bare C atoms and chains become graphite, so any other fragments can jam the face, and delay that by over 100 K.", "rev-vdW-DF2": 448.0, "r²SCAN+rVV10": 498.0, "optB88-vdW": 448.0}]}, {"quantity": "the width of the film's window of self-limited growth up to 400 °C, in K (25 for each temperature in it)", "methods_and_checks": ["Our own mean-field simulations of thermal ALD on one face of the film, every 25 °C from 50 to 650 °C, with rate constants from plane-wave DFT: rev-vdW-DF2's structures and vibrations, and each functional's single points. Doses are 10 Pa of the precursor for 2 s and 100 Pa of each co-reactant for 10 s. optB88-vdW is close kin to rev-vdW-DF2, and RPBE has no dispersion, which can give a molecule a false barrier to landing. The model has only the film's own surface and buries free carbon only where a quantity says so, so it can miss the decomposition that ends a real window. It assumes that by-products never return, so that an uphill cycle can run, that a dose of Si or B limits itself, and that just one layer of a compound film can react in a cycle, and mixes freely. It also assumes that H and a co-reactant's own species don't crowd the precursor's, though in DFT's layers they do. Many windows rest on that, so a note gives rev-vdW-DF2's value with shared crowding where it differs. Each cycle has its own list of steps, whose choice can change a carbon-bearing precursor's growth hundreds of times, and decide whether there is any. A full layer can jam, since a step's products need their whole size in it, which can give a false lack of growth. Growth can be very sensitive to those sizes: making one residue 7% smaller cut one cycle's a hundredfold, and giving fragments that differ only in H their own sizes, in place of one, moved some onsets by over 200 K, in several functionals alike. Growth counts as the film's where it's near its composition, the precursor doesn't go on depositing with its residues, and no one foreign solid stays favoured, with over one atom a nm² of its foreign elements on the face, through all the doses (in unlimited growth, the precursor's) of the last cycle, or of most of the last ones where they swing. One usually is after some dose, so a real film may be impure. Growth doesn't count as self-limited where a longer dose of the precursor, or of a co-reactant with Al or Zn, was found to raise the deposit steeply, to several layers. All four functionals put every checked deposition from a halide, a carbonyl or RuO4 too far uphill, by about half of its enthalpy's mean size, so a lack of growth, or etching, may be false even where they agree. This model missed our pass mark against published processes (70% of each outcome right, and temperatures within 50 K, better than guessing their median and 75% in order). So did an earlier version, whose cases guided its changes. It ran at its own doses, on flat faces, and is fitted to no case, but wasn't built blind to any. Growth counted, self-limited or not, at any temperature that the paper tried, unless one foreign solid stayed favoured. The figures are rev-vdW-DF2's. Its new cases are too few for a pass. Of 6 processes that grew the metal, it grew it in 3, but all of those are just old cases with one more dose. In 6 that grew an oxide or a nitride, it grew no metal, but nothing else either. For 7 precursors, its temperatures of decomposition were a mean 219 K from the published ones (42% of the absolute temperature; +162 K with its sign), or 120 K (23%; +40 K) if their carbon can become graphite, against 85 K for guessing their median. Many of the published ones are only upper bounds, and one is disputed. On the old cases, which are no test of the changes, it grew the metal in 19 of the 24 that did (RPBE in 4, and rev-vdW-DF2 in 2 if every adsorbate crowds every other), and wrongly in 3 of the 11 that didn't. It was off by 78 K (16%; +58 K) in 18 lowest reported temperatures of growth, against 47 K for guessing, and by 267 K (50%; +255 K) in 8 of decomposition, or 126 K (24%; +37 K) with graphite, against 86 K. Temperatures outside 50 to 650 °C count as those ends, and without graphite 9 of the 15 precursors didn't decompose below 650 °C. Most of the processes that grew the metal burn the ligands of Ru, Rh or Ir, and none confirms the model's growth from a chloride, or of a silicide or an aluminide. The model also missed our pass mark on published processes for Co, Cu, Ni, Pt, W and four nitrides, with no silicide or aluminide among them. They were listed beforehand, but the model was then changed after runs on closely related cycles, and a few weren't calculated. In rev-vdW-DF2 it grew the metal in 13 of 15 that did (7 if every adsorbate crowds every other, and 4 in RPBE), though two of those were only a Cu precursor's own decomposition. The count stayed at 13 until more of nitrogen's steps were added, which made it 14, but that came after these results had been seen, so the gain is no test. It grew the metal in just 2 of 12 more that had been set aside as poorer tests. It grew a conducting nitride in 2 of 10 that did, and only from 450 °C. Of 28 that gave an oxide, another nitride or nothing, it wrongly grew the conductor in 11 (4 with that crowding), and nothing in 14. With O₂ or O₃ as the only co-reactant, all 12 processes of Co, Cu, Ni and W really gave oxides, but it gave the metal in 7. It was off by a mean 122 K (23% of the absolute temperature; +89 K with its sign) in 11 lowest reported temperatures of growth, most of all on the nitrides, against 79 K for guessing their median. In 11 temperatures of decomposition, many only bounds and none on Cu or Ni, it was off by 264 K (51%; +264 K), or 135 K (26%; +84 K) with graphite, against 66 K. Those figures count as 650 °C the 2 that didn't grow below that, and the 7 that didn't decompose (1 with graphite)."], "members": [{"member": "Mo(110)", "note": "The precursor's carbon has no sink in the model's main runs, so any that stays shuts the face, and limits the growth by assumption. A lack of deposition by the precursor alone, or a window's upper end, is therefore no sign that it's stable. In the other limit, if its carbon can also become graphite with no barrier, which may be too easy, the precursor alone first goes on depositing at 525 °C in rev-vdW-DF2. Only bare C atoms and chains become graphite, so any other fragments can jam the face, and delay that by over 100 K.", "rev-vdW-DF2": 0.0, "r²SCAN+rVV10": 0.0, "optB88-vdW": 0.0, "RPBE": 0.0}, {"member": "Mo(111)", "note": "The precursor's carbon has no sink in the model's main runs, so any that stays shuts the face, and limits the growth by assumption. A lack of deposition by the precursor alone, or a window's upper end, is therefore no sign that it's stable. In the other limit, if its carbon can also become graphite with no barrier, which may be too easy, the precursor alone first goes on depositing at 225 °C in rev-vdW-DF2. Only bare C atoms and chains become graphite, so any other fragments can jam the face, and delay that by over 100 K.", "rev-vdW-DF2": 0.0, "r²SCAN+rVV10": 0.0, "optB88-vdW": 0.0, "RPBE": 0.0}, {"member": "Mo(321)", "note": "In the model all sites are alike, and each fragment and top has the best place that was found, so on this face every site can act as the step's edge, and the terraces have no paths of their own. The precursor's carbon has no sink in the model's main runs, so any that stays shuts the face, and limits the growth by assumption. A lack of deposition by the precursor alone, or a window's upper end, is therefore no sign that it's stable. In the other limit, if its carbon can also become graphite with no barrier, which may be too easy, the precursor alone first goes on depositing at 300 °C in rev-vdW-DF2. Only bare C atoms and chains become graphite, so any other fragments can jam the face, and delay that by over 100 K. Near or below the simulated amounts of C*, DFT's layers rebuild the face or react, so their saturation is unsure, and a real face may go on reacting.", "rev-vdW-DF2": 0.0, "r²SCAN+rVV10": 0.0, "optB88-vdW": 0.0, "RPBE": 0.0}, {"member": "Mo₃Si(110)", "note": "Any metal from the precursor by itself grows at this compound face's rates, though it would soon cover the face, so such growth may be false. The precursor's carbon has no sink in the model's main runs, so any that stays shuts the face, and limits the growth by assumption. A lack of deposition by the precursor alone, or a window's upper end, is therefore no sign that it's stable. In the other limit, if its carbon can also become graphite with no barrier, which may be too easy, the precursor alone first goes on depositing at 100 °C in rev-vdW-DF2. Only bare C atoms and chains become graphite, so any other fragments can jam the face, and delay that by over 100 K.", "rev-vdW-DF2": 0.0, "r²SCAN+rVV10": 0.0, "optB88-vdW": 0.0, "RPBE": 0.0}, {"member": "Mo₅Si₃(110)", "note": "Any metal from the precursor by itself grows at this compound face's rates, though it would soon cover the face, so such growth may be false. The precursor's carbon has no sink in the model's main runs, so any that stays shuts the face, and limits the growth by assumption. A lack of deposition by the precursor alone, or a window's upper end, is therefore no sign that it's stable. In the other limit, if its carbon can also become graphite with no barrier, which may be too easy, the precursor alone first goes on depositing at 200 °C in rev-vdW-DF2. Only bare C atoms and chains become graphite, so any other fragments can jam the face, and delay that by over 100 K.", "rev-vdW-DF2": 0.0, "r²SCAN+rVV10": 0.0, "optB88-vdW": 0.0, "RPBE": 0.0}, {"member": "hexagonal MoSi₂(10-11)", "note": "Any metal from the precursor by itself grows at this compound face's rates, though it would soon cover the face, so such growth may be false. The precursor's carbon has no sink in the model's main runs, so any that stays shuts the face, and limits the growth by assumption. A lack of deposition by the precursor alone, or a window's upper end, is therefore no sign that it's stable. In the other limit, if its carbon can also become graphite with no barrier, which may be too easy, the precursor alone first goes on depositing at 50 °C in rev-vdW-DF2. Only bare C atoms and chains become graphite, so any other fragments can jam the face, and delay that by over 100 K. In rev-vdW-DF2 at 50 °C a dose converts or removes nearly all of the main solid in the one layer within reach, so with a deeper reach it might go on. Near or below the simulated amounts of N*, DFT's layers rebuild the face or react, so their saturation is unsure, and a real face may go on reacting.", "rev-vdW-DF2": 0.0, "r²SCAN+rVV10": 0.0, "optB88-vdW": 0.0, "RPBE": 0.0}, {"member": "tetragonal MoSi₂(110)", "note": "Any metal from the precursor by itself grows at this compound face's rates, though it would soon cover the face, so such growth may be false. The precursor's carbon has no sink in the model's main runs, so any that stays shuts the face, and limits the growth by assumption. A lack of deposition by the precursor alone, or a window's upper end, is therefore no sign that it's stable. In the other limit, if its carbon can also become graphite with no barrier, which may be too easy, the precursor alone first goes on depositing at 225 °C in rev-vdW-DF2. Only bare C atoms and chains become graphite, so any other fragments can jam the face, and delay that by over 100 K. Growth counts as self-limited at 375 °C in rev-vdW-DF2; 350 to 400 °C in r²SCAN+rVV10, though it's unlimited at a lower temperature. Only thresholds tell the two apart, so it may still rise in step with the dose.", "rev-vdW-DF2": 0.0, "r²SCAN+rVV10": 0.0, "optB88-vdW": 0.0, "RPBE": 0.0}, {"member": "tetragonal MoSi₂(112)", "note": "Any metal from the precursor by itself grows at this compound face's rates, though it would soon cover the face, so such growth may be false. The precursor's carbon has no sink in the model's main runs, so any that stays shuts the face, and limits the growth by assumption. A lack of deposition by the precursor alone, or a window's upper end, is therefore no sign that it's stable. In the other limit, if its carbon can also become graphite with no barrier, which may be too easy, the precursor alone first goes on depositing at 175 °C in rev-vdW-DF2. Only bare C atoms and chains become graphite, so any other fragments can jam the face, and delay that by over 100 K.", "rev-vdW-DF2": 0.0, "r²SCAN+rVV10": 25.0, "optB88-vdW": 0.0, "RPBE": 0.0}], "agreement": {"margin": 25.0, "all methods but RPBE": {"on_each_member's_sign": {"agree": 0, "disagree": 0, "too_close_to_tell": 8}, "on_each_pair's_order": {"agree": 0, "disagree": 0, "too_close_to_tell": 28}}, "all methods": {"on_each_member's_sign": {"agree": 0, "disagree": 0, "too_close_to_tell": 8}, "on_each_pair's_order": {"agree": 0, "disagree": 0, "too_close_to_tell": 28}}, "r²SCAN+rVV10 against rev-vdW-DF2": {"on_each_member's_sign": {"agree": 0, "disagree": 0, "too_close_to_tell": 8}, "on_each_pair's_order": {"agree": 0, "disagree": 0, "too_close_to_tell": 28}, "mean_difference": 3.12, "mean_absolute_difference_as_percent_of_the_mean_size": null, "mean_absolute_difference_in_changes_between_members_as_percent_of_their_mean_size": null}, "optB88-vdW against rev-vdW-DF2": {"on_each_member's_sign": {"agree": 0, "disagree": 0, "too_close_to_tell": 8}, "on_each_pair's_order": {"agree": 0, "disagree": 0, "too_close_to_tell": 28}, "mean_difference": 0.0, "mean_absolute_difference_as_percent_of_the_mean_size": null, "mean_absolute_difference_in_changes_between_members_as_percent_of_their_mean_size": null}, "RPBE against rev-vdW-DF2": {"on_each_member's_sign": {"agree": 0, "disagree": 0, "too_close_to_tell": 8}, "on_each_pair's_order": {"agree": 0, "disagree": 0, "too_close_to_tell": 28}, "mean_difference": 0.0, "mean_absolute_difference_as_percent_of_the_mean_size": null, "mean_absolute_difference_in_changes_between_members_as_percent_of_their_mean_size": null}}}]}